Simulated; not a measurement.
{"material": "P6₃cm YInO₃(11-20) on Pnma SrGd₂O₄(100)", "family": "junctions of semiconductors and insulators", "design": {"substrate": "SrGd2O4", "film": "YInO3", "fit": 1}, "method": "One abrupt interface between two stoichiometric slabs in vacuum, at 0 K, with the film strained to the substrate. Indices are on the axes of each space group's standard setting. Each crystal was relaxed beforehand in r²SCAN+rVV10 in VASP. The learned potential PET-MAD ranked its faces and endings, and with D3 chose the arrangement, and but for magnetic metals and some other magnets set the film's thinning and inner displacements and each slab's far face, which DFT holds as they are. r²SCAN+rVV10 in our DFT code (PAW, 480 eV, dipole correction) relaxed up to 6 Å on each side of the interface, and the same atoms of each slab alone, for up to three pairs of endings. The values are those of the pair with the highest work of separation less the cost of its two cuts, which is the potential's less what the bare slabs gain in DFT. Band edges are those of the unstrained bulk crystals in HSE06, plus any spin–orbit shift from r²SCAN in VASP, lined up by the atoms' potentials in each slab's middle, and followed to the interface along any field there.", "check_against_measurements": {"summary": "The valence offsets were compared with published measurements on 103 pairs, whatever face was measured, and the conduction offsets on 40, many of them derived from measured gaps. They were 0.91 and 0.93 eV off (root mean square). Half of the valence offsets were within 0.38 eV, but 19 missed by over 1 eV, and the worst by 3.9 eV. Sorted afterwards, those with a face that is said to be made neutral by a partly filled plane, or with a warning of a field, did no better than predicting no change, and those with a gap of over 6 eV were about 1.2 eV off. The work and the dipole are unchecked. About a fifth of the library was added after this comparison: most of its magnets, ordered alloys and semimetals, every crystal of over 24 atoms, and those with Pr, Nd or a noble gas.", "properties": {"valence offset": {"bar": "missed, with a mean error in a change of 0.92 eV, against a bar of 0.35 and 1.76 for predicting no change", "least_change_taken_as_resolved": "0.95 eV"}, "conduction offset": {"bar": "missed, with a mean error in a change of 0.70 eV, against a bar of 0.35 and 1.42 for predicting no change", "least_change_taken_as_resolved": "0.95 eV"}}}, "known_limit": "Where our DFT code holds a lanthanide's 4f shell in the core, it uses pslibrary's PAW files with an added f projector. That projector was set by agreement with VASP, so a repeat in VASP isn't wholly independent.", "warnings": ["The 4f electrons of Gd are held in the core, as for a trivalent atom, by pslibrary's PAW files with an added f projector that was set by agreement with VASP.", "Only those faces of SrGd₂O₄ that have small cells were tried, so it may have one of lower energy.", "Only those faces of YInO₃ that have small cells were tried, so it may have one of lower energy.", "Nothing tests how far the two crystals would react in time, or whether this interface could be grown. Other faces, endings or oxygen contents can give very different values."], "caution": "Some of these results are doubtful; see the notes after them.", "substrate": {"formula": "SrGd2O4", "space_group": "Pnma", "lattice_lengths_A": [10.054, 3.45, 11.98], "face": "(100)", "cells_in_the_ending": 1, "outer_planes_before_relaxing": "Sr, O at 0.4 Å, O at 1.2 Å, Gd₂O at 1.7 Å (the cut goes through a plane of Sr₂, and leaves it partly filled, with Sr)", "on_the_relaxed_bare_face": "each element's outermost atom lies at a depth of 0.0 Å for Sr, 0.2 Å for O and 1.4 Å for Gd", "hse06_gap_eV": 5.09, "r2scan_rvv10_gap_without_spin_orbit_coupling_eV": 4.07, "spin_orbit_coupling_included": true, "bare_ionisation_energy_eV": 4.86, "bare_electron_affinity_eV": -0.23}, "film": {"formula": "YInO3", "space_group": "P6_3cm", "lattice_lengths_A": [6.275, 6.275, 12.263], "face": "(11-20)", "cells_in_the_ending": 1, "outer_planes_before_relaxing": "In₃O₅, O at 0.4 Å, Y₆O₆ at 1.2 Å, In₃O₅ at 2.2 Å", "on_the_relaxed_bare_face": "each element's outermost atom lies at a depth of 0.0 Å for O, 0.2 Å for In and 1.3 Å for Y", "note": "The lattice lengths are the unstrained crystal's, and the bare levels the strained film's.", "hse06_gap_eV": 3.57, "r2scan_rvv10_gap_without_spin_orbit_coupling_eV": 2.59, "spin_orbit_coupling_included": true, "bare_ionisation_energy_eV": 7.0, "bare_electron_affinity_eV": 3.43}, "fit": "1 cell of YInO₃(11-20) on 3 of SrGd₂O₄(100), with [1-100] along [010], in 124.0 Å² and 348 atoms; the film is strained by −2.3% and −4.8% in the plane and +3.6% along its normal", "values": {"valence_offset_eV": -0.88, "conduction_offset_eV": -2.4, "work_of_separation_J_per_m2": 2.29, "shortest_distance_across_A": 2.09, "interface_dipole_eV": 1.26, "alignment": "staggered (type II), with the lower conduction edge in YInO₃ and the higher valence edge in SrGd₂O₄"}, "standard_errors": {}, "definitions": {"valence_offset_eV": "The film's valence edge less the substrate's.", "conduction_offset_eV": "The film's conduction edge less the substrate's.", "work_of_separation_J_per_m2": "The energy to part the interface into two relaxed slabs, with the film still strained.", "shortest_distance_across_A": "The shortest distance between an atom of the substrate and one of the film.", "interface_dipole_eV": "How far joining raises the film's levels against the substrate's, from where a common vacuum level puts them."}, "search": ["the learned potential PET-MAD, with D3's dispersion, relaxed 32 placings, and has a work of separation of 2.38 J/m² for this one", "SrGd₂O₄ ends, before relaxing and in one cell of its face, in Sr, O at 0.4 Å, O at 1.2 Å, Gd₂O at 1.7 Å (the cut goes through a plane of Sr₂, and leaves it partly filled, with Sr)", "YInO₃ ends, before relaxing and in one cell of its face, in In₃O₅, O at 0.4 Å, Y₆O₆ at 1.2 Å, In₃O₅ at 2.2 Å", "the potential has no spin, and was given Y in place of Gd"], "other_endings": [], "bonding": "shortest distance across 2.09 Å (In–O, the film's atom first); contacts within 1.17 times their covalent radii and 0.7 Å of both atoms' shortest: In–O 2.4 per nm² at 2.09–2.10 Å, Y–O 2.4 per nm² at 2.24–2.27 Å, O–Gd 4.8 per nm² at 2.31–2.49 Å, O–Sr 4.8 per nm² at 2.58–2.64 Å, In–Sr 2.4 per nm² at 3.10–3.12 Å", "structure": {"cell_A": [[10.351, 0.0, 0.0], [0.0, 11.98, 0.0], [0.0, 0.0, 53.76]], "symbols": "Sr O O Gd Gd O O O O Gd Gd O O Sr Sr O O Gd Gd O O O O Gd Gd O O Sr Sr O O Gd Gd O O O O Gd Gd O O Sr Sr O O Gd Gd O O O O Gd Gd O O Sr Sr O O Gd Gd O O O O Gd Gd O O Sr Sr O O Gd Gd O O O O Gd Gd O O Sr Sr O O Gd Gd O O O O Gd Gd O O Sr Sr O O Gd Gd O O O O Gd Gd O O Sr Sr O O Gd Gd O O O O Gd Gd O O Sr Sr O O Gd Gd O O O O Gd Gd O O Sr Sr O O Gd Gd O O O O Gd Gd O O Sr Sr O O Gd Gd O O O O Gd Gd O O Sr O O O In In In O O O Y Y Y Y Y Y O O O O O O O O O In In In O O O O O O In In In O O O Y Y Y Y Y Y O O O O O O O O O In In In O O O O O O In In In O O O Y Y Y Y Y Y O O O O O O O O O In In In O O O O O O In In In O O O Y Y Y Y Y Y O O O O O O O O O In In In O O O O O O In In In O O O Y Y Y Y Y Y O O O O O O O O O In In In O O O O O O In In In O O O Y Y Y Y Y Y O O O O O O O O O In In In O O O", "substrate_atoms": 168, "positions_from_the_learned_potential_A": [[0.87, 7.94, 7.44], [2.59, 9.64, 7.67], [2.59, 6.23, 8.35], [0.86, 10.69, 8.88], [0.86, 4.71, 9.08], [0.86, 0.87, 9.06], [2.59, 3.56, 9.67], [0.86, 8.55, 9.86], [2.59, 11.01, 10.43], [2.59, 7.38, 10.49], [2.59, 1.35, 10.32], [0.86, 5.79, 10.95], [0.86, 2.15, 11.84], [2.59, 4.11, 12.23], [0.86, 10.27, 12.18], [2.59, 8.07, 12.57], [2.59, 11.76, 13.38], [0.86, 7.32, 13.86], [0.86, 1.35, 13.94], [0.86, 5.04, 13.96], [2.59, 2.6, 14.58], [0.86, 9.38, 14.8], [2.59, 6.94, 15.42], [2.59, 10.63, 15.44], [2.59, 4.66, 15.52], [0.86, 0.22, 16.0], [0.86, 3.84, 16.84], [0.86, 7.78, 17.2], [2.59, 1.79, 17.2], [2.59, 9.83, 17.56], [2.59, 6.21, 18.41], [0.86, 10.65, 18.89], [0.86, 4.64, 18.97], [0.86, 0.95, 18.99], [2.59, 3.39, 19.61], [0.86, 8.59, 19.82], [2.59, 11.03, 20.45], [2.59, 7.34, 20.47], [2.59, 1.33, 20.55], [0.86, 5.77, 21.03], [0.86, 2.14, 21.8], [2.59, 4.26, 22.28], [0.86, 10.21, 22.18], [2.59, 8.06, 22.59], [2.59, 11.83, 23.35], [0.86, 7.4, 23.98], [0.86, 1.37, 23.88], [0.86, 5.16, 24.08], [2.59, 2.64, 24.45], [0.86, 9.54, 24.58], [2.59, 7.08, 25.52], [2.59, 10.61, 25.35], [2.59, 4.69, 25.62], [0.85, 0.18, 25.89], [0.88, 3.6, 26.67], [2.59, 1.7, 26.88], [4.32, 7.94, 7.44], [6.04, 9.64, 7.67], [6.04, 6.23, 8.35], [4.31, 10.69, 8.88], [4.31, 4.71, 9.08], [4.31, 0.87, 9.06], [6.04, 3.56, 9.67], [4.31, 8.55, 9.86], [6.04, 11.01, 10.43], [6.04, 7.38, 10.49], [6.04, 1.35, 10.32], [4.31, 5.79, 10.95], [4.31, 2.15, 11.84], [6.04, 4.11, 12.23], [4.31, 10.27, 12.18], [6.04, 8.07, 12.57], [6.04, 11.76, 13.38], [4.31, 7.32, 13.86], [4.31, 1.35, 13.94], [4.31, 5.04, 13.96], [6.04, 2.6, 14.58], [4.31, 9.38, 14.8], [6.04, 6.94, 15.42], [6.04, 10.63, 15.44], [6.04, 4.66, 15.52], [4.31, 0.22, 16.0], [4.31, 3.84, 16.84], [4.31, 7.78, 17.2], [6.04, 1.79, 17.2], [6.04, 9.83, 17.56], [6.04, 6.21, 18.41], [4.31, 10.65, 18.89], [4.31, 4.64, 18.97], [4.31, 0.95, 18.99], [6.04, 3.39, 19.61], [4.31, 8.59, 19.82], [6.04, 11.03, 20.45], [6.04, 7.34, 20.47], [6.04, 1.33, 20.55], [4.31, 5.77, 21.03], [4.32, 2.14, 21.8], [6.04, 4.26, 22.28], [4.31, 10.2, 22.18], [6.03, 8.06, 22.58], [6.03, 11.82, 23.34], [4.31, 7.4, 23.98], [4.32, 1.37, 23.88], [4.32, 5.16, 24.08], [6.05, 2.64, 24.49], [4.32, 9.54, 24.58], [6.05, 7.13, 25.5], [6.04, 10.63, 25.36], [6.02, 4.72, 25.62], [4.33, 0.18, 25.89], [4.29, 3.6, 26.67], [6.06, 1.77, 26.9], [7.77, 7.94, 7.44], [9.49, 9.64, 7.67], [9.49, 6.23, 8.35], [7.76, 10.69, 8.88], [7.76, 4.71, 9.08], [7.76, 0.87, 9.06], [9.49, 3.56, 9.67], [7.76, 8.55, 9.86], [9.49, 11.01, 10.43], [9.49, 7.38, 10.49], [9.49, 1.35, 10.32], [7.76, 5.79, 10.95], [7.76, 2.15, 11.84], [9.49, 4.11, 12.23], [7.76, 10.27, 12.18], [9.49, 8.07, 12.57], [9.49, 11.76, 13.38], [7.76, 7.32, 13.86], [7.76, 1.35, 13.94], [7.76, 5.04, 13.96], [9.49, 2.6, 14.58], [7.76, 9.38, 14.8], [9.49, 6.94, 15.42], [9.49, 10.63, 15.44], [9.49, 4.66, 15.52], [7.76, 0.22, 16.0], [7.76, 3.84, 16.84], [7.76, 7.78, 17.2], [9.49, 1.79, 17.2], [9.49, 9.83, 17.56], [9.49, 6.21, 18.41], [7.76, 10.65, 18.89], [7.76, 4.64, 18.97], [7.76, 0.95, 18.99], [9.49, 3.39, 19.61], [7.76, 8.59, 19.82], [9.49, 11.03, 20.45], [9.49, 7.34, 20.47], [9.49, 1.33, 20.55], [7.76, 5.77, 21.03], [7.76, 2.15, 21.8], [9.48, 4.26, 22.28], [7.76, 10.2, 22.17], [9.49, 8.06, 22.58], [9.49, 11.82, 23.34], [7.76, 7.41, 23.98], [7.76, 1.36, 23.87], [7.76, 5.16, 24.1], [9.47, 2.64, 24.49], [7.76, 9.55, 24.57], [9.48, 7.13, 25.5], [9.49, 10.63, 25.36], [9.5, 4.72, 25.62], [7.76, 0.18, 25.88], [7.76, 3.69, 26.79], [9.47, 1.77, 26.9], [7.76, 3.4, 46.32], [4.43, 11.51, 46.18], [0.74, 11.51, 46.18], [7.76, 1.4, 46.05], [4.31, 1.53, 46.06], [0.86, 1.53, 46.06], [4.21, 3.54, 46.15], [0.97, 3.53, 46.15], [7.76, 11.39, 46.03], [2.59, 10.88, 44.91], [2.59, 4.71, 45.02], [9.52, 10.28, 45.0], [6.06, 4.17, 44.96], [6.01, 10.28, 45.0], [9.46, 4.17, 44.96], [2.59, 6.96, 45.16], [2.59, 1.22, 44.87], [9.49, 7.98, 45.18], [6.04, 1.79, 44.88], [6.03, 7.98, 45.18], [9.49, 1.79, 44.88], [7.76, 5.43, 44.22], [1.07, 9.57, 44.04], [4.1, 9.57, 44.04], [0.86, 7.48, 44.13], [4.32, 7.48, 44.13], [7.76, 7.51, 44.13], [0.65, 5.39, 43.9], [4.52, 5.39, 43.9], [7.76, 9.61, 43.75], [2.59, 3.59, 43.09], [9.67, 11.41, 43.0], [5.85, 11.41, 43.0], [2.59, 1.53, 42.81], [9.49, 1.47, 42.82], [6.03, 1.47, 42.82], [9.31, 3.54, 42.81], [6.22, 3.54, 42.81], [2.59, 11.47, 42.68], [7.76, 10.7, 41.81], [7.76, 4.79, 41.81], [4.31, 10.22, 41.83], [0.85, 4.34, 41.8], [0.86, 10.22, 41.83], [4.32, 4.34, 41.8], [7.76, 7.13, 41.95], [7.76, 1.08, 41.72], [4.31, 7.78, 41.94], [0.86, 1.87, 41.71], [0.86, 7.78, 41.94], [4.32, 1.87, 41.71], [2.59, 5.45, 40.91], [6.19, 9.54, 40.8], [9.33, 9.54, 40.8], [6.03, 7.48, 40.73], [9.49, 7.48, 40.73], [2.59, 7.48, 40.73], [5.88, 5.45, 40.61], [9.64, 5.45, 40.61], [2.59, 9.53, 40.52], [7.76, 3.54, 39.87], [4.47, 11.44, 39.77], [0.7, 11.44, 39.77], [7.76, 1.49, 39.65], [4.31, 1.49, 39.65], [0.86, 1.5, 39.65], [4.16, 3.55, 39.59], [1.01, 3.55, 39.59], [7.76, 11.44, 39.47], [2.59, 10.74, 38.57], [2.59, 4.75, 38.56], [9.49, 10.27, 38.58], [6.04, 4.28, 38.55], [6.03, 10.27, 38.58], [9.49, 4.28, 38.55], [2.59, 7.12, 38.64], [2.59, 1.13, 38.49], [9.48, 7.81, 38.64], [6.04, 1.82, 38.49], [6.04, 7.81, 38.64], [9.48, 1.82, 38.49], [7.76, 5.45, 37.66], [1.01, 9.54, 37.54], [4.16, 9.54, 37.54], [0.86, 7.48, 37.48], [4.31, 7.48, 37.48], [7.76, 7.48, 37.48], [0.7, 5.45, 37.36], [4.47, 5.45, 37.36], [7.76, 9.53, 37.26], [2.59, 3.54, 36.61], [9.64, 11.44, 36.52], [5.88, 11.44, 36.52], [2.59, 1.49, 36.4], [9.49, 1.49, 36.4], [6.04, 1.5, 36.4], [9.33, 3.55, 36.33], [6.19, 3.55, 36.33], [2.59, 11.44, 36.22], [7.76, 10.74, 35.32], [7.76, 4.75, 35.31], [4.31, 10.27, 35.33], [0.86, 4.28, 35.3], [0.86, 10.27, 35.33], [4.31, 4.28, 35.3], [7.76, 7.12, 35.39], [7.76, 1.13, 35.24], [4.31, 7.81, 35.39], [0.86, 1.82, 35.24], [0.86, 7.81, 35.39], [4.31, 1.82, 35.24], [2.59, 5.45, 34.41], [6.19, 9.54, 34.29], [9.33, 9.54, 34.29], [6.03, 7.48, 34.22], [9.49, 7.48, 34.22], [2.59, 7.48, 34.22], [5.88, 5.45, 34.11], [9.64, 5.45, 34.11], [2.59, 9.53, 34.01], [7.76, 3.54, 33.36], [4.47, 11.44, 33.27], [0.7, 11.44, 33.27], [7.76, 1.49, 33.15], [4.31, 1.49, 33.15], [0.86, 1.5, 33.15], [4.16, 3.56, 33.06], [1.01, 3.56, 33.06], [7.76, 11.43, 32.96], [2.59, 10.72, 32.11], [2.59, 4.77, 32.07], [9.49, 10.26, 32.12], [6.04, 4.3, 32.05], [6.03, 10.26, 32.12], [9.49, 4.3, 32.05], [2.59, 7.14, 32.11], [2.59, 1.1, 32.03], [9.49, 7.82, 32.11], [6.04, 1.83, 32.01], [6.04, 7.82, 32.12], [9.48, 1.83, 32.01], [7.76, 5.48, 31.09], [1.02, 9.54, 31.03], [4.15, 9.54, 31.03], [0.86, 7.49, 30.91], [4.32, 7.49, 30.91], [7.76, 7.5, 30.92], [0.69, 5.46, 30.86], [4.48, 5.46, 30.86], [7.76, 9.56, 30.78], [2.59, 3.58, 30.1], [9.63, 11.38, 30.04], [5.9, 11.38, 30.04], [2.59, 1.51, 29.99], [9.48, 1.46, 29.97], [6.04, 1.46, 29.97], [9.32, 3.52, 29.8], [6.2, 3.52, 29.8], [2.59, 11.42, 29.77], [7.76, 10.69, 28.89], [7.76, 4.82, 28.8], [4.29, 10.3, 28.93], [0.85, 4.34, 28.81], [0.88, 10.3, 28.93], [4.32, 4.34, 28.81], [7.76, 7.45, 28.77], [7.76, 1.04, 28.75], [4.31, 7.95, 28.79], [0.86, 1.67, 28.78], [0.86, 7.95, 28.79], [4.31, 1.66, 28.78], [2.59, 5.53, 27.91], [6.1, 9.81, 27.53], [9.42, 9.81, 27.53], [6.03, 7.65, 27.53], [9.49, 7.65, 27.53], [2.59, 7.58, 27.55], [5.89, 5.58, 27.79], [9.64, 5.58, 27.79], [2.59, 9.75, 27.46]], "relaxed_positions_A": [[0.87, 7.94, 7.44], [2.59, 9.64, 7.67], [2.59, 6.23, 8.35], [0.86, 10.69, 8.88], [0.86, 4.71, 9.08], [0.86, 0.87, 9.06], [2.59, 3.56, 9.67], [0.86, 8.55, 9.86], [2.59, 11.01, 10.43], [2.59, 7.38, 10.49], [2.59, 1.35, 10.32], [0.86, 5.79, 10.95], [0.86, 2.15, 11.84], [2.59, 4.11, 12.23], [0.86, 10.27, 12.18], [2.59, 8.07, 12.57], [2.59, 11.76, 13.38], [0.86, 7.32, 13.86], [0.86, 1.35, 13.94], [0.86, 5.04, 13.96], [2.59, 2.6, 14.58], [0.86, 9.38, 14.8], [2.59, 6.94, 15.42], [2.59, 10.63, 15.44], [2.59, 4.66, 15.52], [0.86, 0.22, 16.0], [0.86, 3.84, 16.84], [0.86, 7.78, 17.2], [2.59, 1.79, 17.2], [2.59, 9.83, 17.56], [2.59, 6.21, 18.41], [0.86, 10.65, 18.89], [0.86, 4.64, 18.97], [0.86, 0.95, 18.99], [2.59, 3.39, 19.61], [0.86, 8.59, 19.82], [2.59, 11.03, 20.45], [2.59, 7.34, 20.47], [2.59, 1.33, 20.55], [0.86, 5.77, 21.03], [0.86, 2.21, 21.84], [2.59, 4.25, 22.27], [0.86, 10.2, 22.18], [2.59, 8.1, 22.61], [2.59, 11.82, 23.37], [0.86, 7.39, 23.98], [0.86, 1.38, 23.92], [0.86, 5.13, 24.11], [2.59, 2.64, 24.54], [0.86, 9.53, 24.61], [2.59, 7.09, 25.58], [2.59, 10.6, 25.4], [2.59, 4.69, 25.67], [0.85, 0.18, 25.98], [0.88, 3.59, 26.77], [2.59, 1.69, 26.95], [4.32, 7.94, 7.44], [6.04, 9.64, 7.67], [6.04, 6.23, 8.35], [4.31, 10.69, 8.88], [4.31, 4.71, 9.08], [4.31, 0.87, 9.06], [6.04, 3.56, 9.67], [4.31, 8.55, 9.86], [6.04, 11.01, 10.43], [6.04, 7.38, 10.49], [6.04, 1.35, 10.32], [4.31, 5.79, 10.95], [4.31, 2.15, 11.84], [6.04, 4.11, 12.23], [4.31, 10.27, 12.18], [6.04, 8.07, 12.57], [6.04, 11.76, 13.38], [4.31, 7.32, 13.86], [4.31, 1.35, 13.94], [4.31, 5.04, 13.96], [6.04, 2.6, 14.58], [4.31, 9.38, 14.8], [6.04, 6.94, 15.42], [6.04, 10.63, 15.44], [6.04, 4.66, 15.52], [4.31, 0.22, 16.0], [4.31, 3.84, 16.84], [4.31, 7.78, 17.2], [6.04, 1.79, 17.2], [6.04, 9.83, 17.56], [6.04, 6.21, 18.41], [4.31, 10.65, 18.89], [4.31, 4.64, 18.97], [4.31, 0.95, 18.99], [6.04, 3.39, 19.61], [4.31, 8.59, 19.82], [6.04, 11.03, 20.45], [6.04, 7.34, 20.47], [6.04, 1.33, 20.55], [4.31, 5.77, 21.03], [4.32, 2.21, 21.84], [6.04, 4.25, 22.27], [4.31, 10.2, 22.18], [6.03, 8.09, 22.61], [6.03, 11.81, 23.37], [4.31, 7.39, 23.98], [4.32, 1.38, 23.92], [4.32, 5.13, 24.11], [6.05, 2.64, 24.58], [4.32, 9.53, 24.61], [6.04, 7.14, 25.56], [6.04, 10.61, 25.41], [6.02, 4.72, 25.67], [4.33, 0.18, 25.98], [4.29, 3.59, 26.77], [6.05, 1.76, 26.96], [7.77, 7.94, 7.44], [9.49, 9.64, 7.67], [9.49, 6.23, 8.35], [7.76, 10.69, 8.88], [7.76, 4.71, 9.08], [7.76, 0.87, 9.06], [9.49, 3.56, 9.67], [7.76, 8.55, 9.86], [9.49, 11.01, 10.43], [9.49, 7.38, 10.49], [9.49, 1.35, 10.32], [7.76, 5.79, 10.95], [7.76, 2.15, 11.84], [9.49, 4.11, 12.23], [7.76, 10.27, 12.18], [9.49, 8.07, 12.57], [9.49, 11.76, 13.38], [7.76, 7.32, 13.86], [7.76, 1.35, 13.94], [7.76, 5.04, 13.96], [9.49, 2.6, 14.58], [7.76, 9.38, 14.8], [9.49, 6.94, 15.42], [9.49, 10.63, 15.44], [9.49, 4.66, 15.52], [7.76, 0.22, 16.0], [7.76, 3.84, 16.84], [7.76, 7.78, 17.2], [9.49, 1.79, 17.2], [9.49, 9.83, 17.56], [9.49, 6.21, 18.41], [7.76, 10.65, 18.89], [7.76, 4.64, 18.97], [7.76, 0.95, 18.99], [9.49, 3.39, 19.61], [7.76, 8.59, 19.82], [9.49, 11.03, 20.45], [9.49, 7.34, 20.47], [9.49, 1.33, 20.55], [7.76, 5.77, 21.03], [7.76, 2.21, 21.84], [9.49, 4.25, 22.27], [7.76, 10.19, 22.18], [9.49, 8.09, 22.61], [9.49, 11.81, 23.37], [7.76, 7.4, 23.97], [7.76, 1.36, 23.9], [7.76, 5.13, 24.13], [9.47, 2.64, 24.58], [7.76, 9.54, 24.6], [9.48, 7.14, 25.56], [9.48, 10.61, 25.41], [9.5, 4.72, 25.67], [7.76, 0.19, 25.96], [7.76, 3.68, 26.9], [9.47, 1.76, 26.96], [7.76, 3.4, 46.4], [4.43, 11.51, 46.25], [0.75, 11.51, 46.25], [7.76, 1.4, 46.13], [4.32, 1.53, 46.14], [0.86, 1.53, 46.13], [4.21, 3.54, 46.22], [0.97, 3.54, 46.22], [7.77, 11.39, 46.1], [2.59, 10.88, 44.98], [2.59, 4.71, 45.09], [9.52, 10.29, 45.07], [6.06, 4.17, 45.03], [6.01, 10.28, 45.07], [9.46, 4.17, 45.03], [2.59, 6.96, 45.23], [2.59, 1.22, 44.95], [9.49, 7.98, 45.25], [6.04, 1.79, 44.95], [6.03, 7.98, 45.25], [9.49, 1.79, 44.95], [7.76, 5.43, 44.29], [1.08, 9.57, 44.11], [4.1, 9.57, 44.11], [0.86, 7.48, 44.2], [4.32, 7.48, 44.2], [7.76, 7.51, 44.21], [0.65, 5.4, 43.97], [4.53, 5.39, 43.97], [7.76, 9.61, 43.82], [2.59, 3.59, 43.16], [9.68, 11.41, 43.07], [5.85, 11.41, 43.07], [2.59, 1.53, 42.88], [9.49, 1.47, 42.9], [6.03, 1.47, 42.9], [9.31, 3.54, 42.88], [6.22, 3.54, 42.88], [2.59, 11.47, 42.75], [7.76, 10.7, 41.88], [7.76, 4.79, 41.89], [4.31, 10.22, 41.9], [0.85, 4.34, 41.87], [0.87, 10.22, 41.9], [4.32, 4.34, 41.87], [7.76, 7.13, 42.02], [7.76, 1.08, 41.79], [4.31, 7.78, 42.01], [0.86, 1.87, 41.78], [0.86, 7.78, 42.01], [4.32, 1.87, 41.79], [2.59, 5.45, 40.98], [6.19, 9.54, 40.87], [9.34, 9.54, 40.87], [6.04, 7.49, 40.8], [9.49, 7.48, 40.8], [2.59, 7.48, 40.8], [5.88, 5.45, 40.68], [9.64, 5.45, 40.68], [2.59, 9.53, 40.59], [7.76, 3.54, 39.94], [4.47, 11.44, 39.85], [0.7, 11.44, 39.85], [7.76, 1.49, 39.73], [4.31, 1.49, 39.73], [0.86, 1.5, 39.73], [4.16, 3.55, 39.66], [1.01, 3.55, 39.66], [7.76, 11.44, 39.55], [2.59, 10.74, 38.64], [2.59, 4.75, 38.64], [9.49, 10.27, 38.65], [6.04, 4.28, 38.62], [6.04, 10.27, 38.65], [9.49, 4.29, 38.62], [2.59, 7.12, 38.72], [2.59, 1.13, 38.56], [9.49, 7.81, 38.72], [6.04, 1.82, 38.56], [6.04, 7.81, 38.71], [9.49, 1.82, 38.56], [7.76, 5.45, 37.73], [1.01, 9.54, 37.62], [4.16, 9.54, 37.62], [0.86, 7.49, 37.55], [4.31, 7.48, 37.55], [7.76, 7.48, 37.55], [0.7, 5.45, 37.43], [4.47, 5.45, 37.43], [7.76, 9.53, 37.34], [2.59, 3.54, 36.69], [9.65, 11.44, 36.6], [5.88, 11.44, 36.6], [2.59, 1.49, 36.48], [9.49, 1.49, 36.48], [6.04, 1.5, 36.48], [9.34, 3.55, 36.41], [6.19, 3.55, 36.41], [2.59, 11.44, 36.29], [7.76, 10.74, 35.39], [7.76, 4.75, 35.39], [4.31, 10.27, 35.4], [0.86, 4.28, 35.37], [0.86, 10.27, 35.4], [4.31, 4.29, 35.37], [7.76, 7.12, 35.46], [7.76, 1.13, 35.31], [4.31, 7.81, 35.46], [0.86, 1.82, 35.31], [0.86, 7.81, 35.46], [4.31, 1.82, 35.31], [2.59, 5.45, 34.48], [6.19, 9.54, 34.37], [9.34, 9.54, 34.37], [6.04, 7.49, 34.3], [9.49, 7.48, 34.3], [2.59, 7.48, 34.3], [5.88, 5.45, 34.18], [9.64, 5.45, 34.18], [2.59, 9.53, 34.09], [7.76, 3.54, 33.44], [4.47, 11.44, 33.34], [0.7, 11.44, 33.34], [7.76, 1.49, 33.22], [4.31, 1.49, 33.22], [0.86, 1.5, 33.22], [4.16, 3.56, 33.15], [1.01, 3.56, 33.15], [7.76, 11.43, 33.06], [2.59, 10.72, 32.16], [2.59, 4.76, 32.14], [9.49, 10.27, 32.18], [6.04, 4.3, 32.11], [6.04, 10.27, 32.18], [9.49, 4.3, 32.11], [2.59, 7.13, 32.19], [2.59, 1.1, 32.11], [9.49, 7.83, 32.19], [6.04, 1.83, 32.09], [6.04, 7.83, 32.19], [9.49, 1.83, 32.09], [7.76, 5.48, 31.18], [1.02, 9.54, 31.11], [4.16, 9.54, 31.11], [0.86, 7.49, 30.98], [4.32, 7.49, 30.98], [7.76, 7.5, 30.98], [0.69, 5.46, 30.96], [4.48, 5.46, 30.96], [7.76, 9.57, 30.86], [2.59, 3.58, 30.19], [9.63, 11.38, 30.14], [5.89, 11.38, 30.14], [2.59, 1.51, 30.06], [9.48, 1.46, 30.04], [6.05, 1.46, 30.04], [9.33, 3.53, 29.89], [6.2, 3.53, 29.89], [2.59, 11.42, 29.87], [7.76, 10.69, 28.96], [7.76, 4.82, 28.87], [4.29, 10.31, 28.99], [0.85, 4.35, 28.88], [0.88, 10.31, 28.99], [4.33, 4.35, 28.88], [7.76, 7.45, 28.84], [7.76, 1.03, 28.83], [4.31, 7.96, 28.87], [0.86, 1.65, 28.86], [0.86, 7.96, 28.87], [4.31, 1.65, 28.86], [2.59, 5.54, 28.02], [6.11, 9.82, 27.64], [9.42, 9.82, 27.64], [6.03, 7.65, 27.59], [9.5, 7.65, 27.59], [2.59, 7.58, 27.61], [5.89, 5.59, 27.89], [9.64, 5.59, 27.89], [2.59, 9.76, 27.56]], "largest_force_eV_per_A": 0.031}, "notes_on_the_results": {"warnings": ["SrGd₂O₄'s bare levels, and so the dipole, are those of its partly filled plane, and may be far from a real surface's. So may the line-up, where the crystals hardly bond.", "In the slab of YInO₃, the elements' potentials have shifted from the bulk's by amounts that differ by 0.25 eV, and their mean places its edges."]}, "run_times": ["structure search with the learned potential PET-MAD and D3 (348 atoms): 1,203 s on 16 vCPUs (AMD EPYC).", "r²SCAN+rVV10 potentials and edges of a bulk crystal in our DFT code (28 atoms): 7 s on 16 vCPUs (AMD EPYC).", "HSE06 band edges of a bulk crystal in our DFT code (28 atoms): 85 s on 60 vCPUs (AMD EPYC).", "r²SCAN+rVV10 potentials and edges of a bulk crystal in our DFT code (30 atoms): 14 s on 16 vCPUs (Intel Xeon).", "HSE06 band edges of a bulk crystal in our DFT code (30 atoms): 16 s on 60 vCPUs (AMD EPYC).", "r²SCAN+rVV10 relaxation of a slab in our DFT code (348 atoms): 2,843 s on 60 vCPUs (AMD EPYC).", "r²SCAN+rVV10 single point of a slab in our DFT code (348 atoms): 488 s on 60 vCPUs (AMD EPYC).", "r²SCAN+rVV10 relaxation of a slab in our DFT code (168 atoms): 1,437 s on 16 vCPUs (AMD EPYC).", "r²SCAN+rVV10 single point of a slab in our DFT code (168 atoms): 226 s on 16 vCPUs (AMD EPYC).", "r²SCAN+rVV10 relaxation of a slab in our DFT code (180 atoms): 249 s on 16 vCPUs (Intel Xeon).", "r²SCAN+rVV10 single point of a slab in our DFT code (180 atoms): 160 s on 16 vCPUs (Intel Xeon)."]}